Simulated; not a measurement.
{"material": "amorphous As₃₄Si₁₁Se₃₅.₂Te₁₉.₈", "family": "chalcogenide glasses", "design": {"Ge": 0, "As": 34, "Sb": 0, "Si": 11, "Ga": 0, "chalcogens": {"Se": 64, "Te": 36}}, "nominal_atomic_percent": {"As": 34, "Si": 11, "Se": 35.2, "Te": 19.8}, "method": "One small cell of this glass, which a learned potential quenched from the melt. r²SCAN-D3 in the DFT code relaxed the atoms without spin, in a cell whose volume the potential had set, and HSE06 was run on the result. A gap lies between a cell's highest filled and lowest empty levels at Γ. The gap without tail states leaves about four orbitals per hundred atoms out of each band. The formation energy is from the elements' crystals, with no correction. The quench is many orders of magnitude faster than any real melt's, and the glass has no hydrogen or pores, so a deposited film may be denser or lighter. This composition may crystallise or unmix when it is really melted. In tests r²SCAN-D3 lowered the potential's resting cells by 20 to 75 meV/atom, so the potential's structures are approximate.", "check_against_measurements": "None of these values has been checked against measurements.", "atoms_in_the_cell": {"As": 28, "Se": 29, "Si": 9, "Te": 16}, "shows_crystalline_order": false, "formation_energy_ev_per_atom": -0.053, "r2scan_gap_ev": 1.211, "r2scan_gap_without_tail_states_ev": 1.521, "hse06_gap_ev": 1.582, "hse06_gap_without_tail_states_ev": 1.98, "relaxation": {"converged": true, "steps": 14, "energy_change_ev": -1.252, "largest_force_left_ev_per_angstrom": 0.049}, "structure_from_the_learned_potential": {"cubic_cell_side_angstrom": 13.802, "positions_angstrom": {"As": [[4.202, 2.009, 5.703], [4.99, 4.921, 4.067], [6.665, 9.388, 10.186], [6.836, 4.073, 2.632], [10.243, 3.798, 2.148], [8.684, 8.194, 9.255], [1.218, 1.078, 4.654], [3.983, 11.876, 5.447], [2.104, 3.238, 8.873], [10.07, 5.751, 0.65], [2.064, 2.447, 1.458], [8.101, 11.092, 1.934], [4.536, 3.925, 11.02], [12.358, 10.728, 4.516], [0.152, 5.101, 1.723], [12.163, 8.629, 5.826], [11.514, 11.957, 6.51], [12.077, 9.98, 7.917], [12.831, 0.395, 12.355], [13.216, 12.354, 10.64], [7.729, 5.198, 11.6], [4.172, 4.586, 8.591], [9.115, 0.236, 9.897], [6.001, 8.75, 13.506], [0.793, 9.994, 7.972], [10.029, 4.505, 12.291], [9.689, 5.146, 4.205], [3.681, 4.155, 0.589]], "Se": [[12.595, 8.438, 1.672], [6.265, 10.47, 8.044], [5.5, 2.713, 1.212], [9.49, 11.6, 9.881], [2.81, 0.714, 13.776], [3.109, 2.021, 10.698], [0.913, 8.458, 9.846], [1.506, 11.84, 11.759], [10.502, 0.248, 12.994], [4.956, 7.697, 9.997], [13.04, 12.156, 1.194], [2.098, 3.196, 5.42], [5.531, 2.969, 7.5], [12.124, 10.514, 11.795], [9.735, 12.75, 2.738], [0.195, 3.286, 0.155], [9.259, 11.09, 6.084], [12.012, 5.246, 4.93], [9.544, 10.553, 0.054], [7.679, 0.144, 7.943], [5.064, 9.441, 1.85], [9.707, 8.175, 11.459], [6.828, 6.69, 0.782], [8.574, 9.085, 3.225], [1.21, 6.168, 6.853], [1.313, 4.988, 10.37], [3.461, 5.744, 2.412], [13.036, 6.678, 12.25], [6.108, 6.991, 4.642]], "Si": [[0.33, 6.442, 8.935], [8.192, 11.719, 8.001], [11.048, 6.343, 11.175], [0.703, 8.301, 6.242], [6.65, 7.993, 2.663], [12.336, 6.44, 0.611], [12.412, 3.952, 3.09], [0.046, 10.898, 13.238], [10.759, 12.36, 0.744]], "Te": [[7.391, 1.932, 4.109], [9.057, 3.203, 5.835], [11.642, 5.925, 8.739], [12.569, 2.35, 10.632], [3.83, 7.892, 12.284], [2.712, 12.568, 1.633], [2.125, 8.75, 4.249], [11.3, 1.049, 8.598], [12.595, 1.509, 3.699], [4.762, 13.249, 3.354], [1.094, 8.901, 0.543], [0.585, 0.107, 7.041], [8.006, 5.663, 9.037], [1.26, 11.345, 4.697], [3.425, 13.688, 7.308], [6.872, 2.778, 11.1]]}}, "structure_relaxed_by_dft": {"cubic_cell_side_angstrom": 13.802, "positions_angstrom": {"As": [[4.478, 1.712, 5.921], [4.981, 5.38, 4.675], [6.553, 9.33, 10.219], [6.737, 4.206, 3.281], [10.257, 3.773, 2.106], [8.572, 8.146, 9.327], [1.425, 1.054, 4.539], [4.115, 11.636, 5.628], [2.028, 3.214, 8.887], [10.089, 5.722, 0.601], [2.2, 2.582, 1.415], [8.202, 11.169, 1.785], [4.404, 3.874, 11.049], [12.125, 10.454, 4.421], [0.255, 5.129, 1.532], [11.954, 8.467, 5.9], [11.28, 11.793, 6.358], [12.032, 9.958, 7.904], [12.948, 0.652, 12.166], [13.351, 12.567, 10.528], [7.714, 5.179, 11.721], [4.103, 4.582, 8.625], [8.812, 0.127, 9.761], [5.957, 8.293, 13.512], [0.767, 9.964, 7.827], [10.058, 4.421, 12.268], [9.871, 5.336, 4.037], [3.935, 4.359, 1.0]], "Se": [[12.471, 8.498, 1.572], [6.046, 10.177, 7.981], [5.443, 2.751, 1.925], [9.134, 11.497, 9.774], [3.208, 0.836, 0.129], [3.064, 1.897, 10.632], [0.978, 8.5, 9.791], [1.581, 11.931, 11.761], [10.61, 0.511, 12.776], [5.018, 7.488, 10.215], [12.991, 12.301, 0.976], [2.54, 3.027, 5.401], [5.589, 3.042, 7.544], [12.13, 10.72, 11.521], [9.765, 12.898, 2.524], [0.505, 3.404, 13.696], [9.048, 10.783, 6.032], [12.237, 5.565, 4.571], [9.47, 10.878, 13.544], [7.345, 13.741, 7.823], [5.257, 9.479, 1.694], [9.599, 8.074, 11.498], [6.67, 6.388, 1.097], [8.842, 9.041, 2.839], [1.214, 6.122, 6.915], [1.274, 4.934, 10.463], [3.363, 5.717, 2.979], [12.974, 6.845, 12.179], [6.371, 7.383, 4.799]], "Si": [[0.383, 6.456, 9.007], [7.902, 11.519, 7.847], [11.013, 6.298, 11.147], [0.51, 8.203, 6.217], [6.781, 8.051, 2.678], [12.35, 6.444, 0.524], [12.502, 4.021, 2.91], [13.786, 10.976, 13.07], [10.755, 12.59, 0.479]], "Te": [[7.608, 2.078, 4.552], [9.454, 3.557, 5.932], [11.681, 6.001, 8.728], [12.474, 2.352, 10.221], [3.652, 7.967, 12.331], [2.829, 12.717, 1.738], [1.858, 8.653, 4.163], [11.085, 0.73, 8.492], [12.809, 1.638, 3.671], [4.988, 12.817, 3.548], [0.982, 9.078, 0.606], [0.611, 0.129, 6.911], [7.91, 5.594, 9.137], [0.893, 11.187, 4.819], [3.366, 13.395, 7.407], [6.762, 2.767, 11.28]]}}, "run_times": ["a learned potential's quench at 0.5 K/ps in LAMMPS, 4 melts to a run, 4 runs (399 to 400 atoms): 5,263 to 6,091 s each on 4 vCPUs (AMD EPYC).", "a learned potential's quench of 6 small cells in LAMMPS (82 atoms): 236 s on 4 vCPUs (AMD EPYC).", "r²SCAN-D3 relaxation, 6 runs (82 to 83 atoms): 113 to 264 s each on 16 vCPUs (AMD EPYC, Intel Xeon).", "r²SCAN-D3 single point, 6 runs (82 to 83 atoms): 13 to 36 s each on 16 vCPUs (AMD EPYC, Intel Xeon).", "HSE06 single point, 6 runs (82 to 83 atoms): 33 to 57 s each on 16 vCPUs (AMD EPYC, Intel Xeon)."]}